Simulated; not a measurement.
{"material": "P-3m1 SbTe(0001) on P6₃mc CuI(0001)A", "family": "junctions of semiconductors and insulators", "design": {"substrate": "CuI P6_3mc", "film": "SbTe", "fit": 1}, "method": "Our DFT code. r²SCAN+rVV10 with PAW at 480 eV and a dipole correction, on two stoichiometric slabs that meet at one interface, in vacuum. A metal's slab is about 12 Å thick, and another's about 18 to 22 Å, or less in the densest crystals. The learned potential PET-MAD, with D3, thins the strained film, relaxes each slab's far face, and searches the placings of a few stored endings. It moves a magnetic metal, and some other magnets, only as a whole, and those thin as a usual metal does. For up to three pairs of endings, DFT then relaxes up to 6 Å on each side of the interface, with the rest of the film rigid, and the same atoms of each slab alone. The values are those of the pair with the highest work of separation less the cost of its two cuts, which is the potential's less what the bare slabs gain in DFT. Band edges are the unstrained bulk crystals' in HSE06, plus spin–orbit shifts from r²SCAN in VASP where an element is as heavy as Cu (in a magnet, only with Se, Br, Te or I). They are lined up by the atoms' potentials in each slab's middle, and followed to the interface along any field there. Where a metal's carriers enter r²SCAN's own bands, they are read just behind the relaxed atoms. The crystals were relaxed once beforehand in VASP's r²SCAN+rVV10, and PET-MAD ranked their faces.", "check_against_measurements": {"summary": "The valence offsets were compared with published measurements on 103 pairs, whatever face was measured, and the conduction offsets on 40, many of them derived from measured gaps. They were 0.91 and 0.93 eV off (root mean square). Half of the valence offsets were within 0.38 eV, but 19 missed by over 1 eV, and the worst by 3.9 eV. Sorted afterwards, those with a face that is said to be made neutral by a partly filled plane, or with a warning of a field, did no better than predicting no change, and those with a gap of over 6 eV were about 1.2 eV off. The work and the dipole are unchecked. About a fifth of the library was added after this comparison: most of its magnets, ordered alloys and semimetals, every crystal of over 24 atoms, and those with Pr, Nd or a noble gas.", "properties": {"valence offset": {"bar": "missed, with a mean error in a change of 0.92 eV, against a bar of 0.35 and 1.76 for predicting no change", "least_change_taken_as_resolved": "0.95 eV"}, "conduction offset": {"bar": "missed, with a mean error in a change of 0.70 eV, against a bar of 0.35 and 1.42 for predicting no change", "least_change_taken_as_resolved": "0.95 eV"}}}, "no_result": "The band edges of bulk SbTe couldn't be calculated, so no DFT was run on the interface. The electrons did not reach self-consistency.", "run_times": ["structure search with the learned potential PET-MAD and D3 (104 atoms): 159 s on 16 vCPUs (Intel Xeon).", "r²SCAN+rVV10 potentials and edges of a bulk crystal in our DFT code, 2 runs (4 to 12 atoms): 6 s each on 16 vCPUs (AMD EPYC).", "HSE06 band edges of a bulk crystal in our DFT code, 2 runs (4 to 12 atoms): 8 to 38 s each on 16 vCPUs (AMD EPYC)."]}